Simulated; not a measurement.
{"formula": "Sr3ScIrO6", "space_group": "R-3c", "property": "effective masses", "method": {"name": "r²SCAN without spin–orbit coupling or phonons, as the bare bands' conductivity masses, averaged over each edge's carriers at 300 K", "program": "The DFT code and BoltzTraP2 26.3.1", "known_error": "We have no test on the edges of a gap that may lie between d levels, whose masses depend strongly on the functional."}, "notes": ["A carrier's mass is the harmonic mean over directions.", "The distance to the next band is the least at one k-point, among the states within 0.1 eV of the edge.", "Spin–orbit coupling on its heavy atoms can change the masses markedly.", "Coordinates of k are in the reciprocal axes of the conventional cell.", "The remaining notes are on the crystal's structure and ground state.", "In our tests on compounds of Rh, Ir, Pd, Pt or Au with oxygen or a halogen, the gap in r²SCAN was typically 30 to 50% narrower than HSE06's, which may itself be too wide.", "With spin–orbit coupling a gap in r²SCAN is usually too narrow, so it needn't be nearer the real one than the gap without."], "caution": "Some of these results are doubtful; see the notes after them.", "structure": {"cell": {"a": 9.674, "c": 11.141}, "sites": [["Sr", "18e", 0.3692, 0, 0.25], ["Sc", "6a", 0, 0, 0.25], ["Ir", "6b", 0, 0, 0], ["O", "36f", 0.0198, 0.1731, 0.3799]], "relaxed_in": "r²SCAN", "starting_structure": "a guess, made by putting other elements into another crystal's structure, and relaxing or resizing it with learned potentials"}, "values": {"electron_mass_mₑ": 1.4, "electron_masses_by_direction_mₑ": {"in the ab plane": 5.6, "along c": 0.58}, "electron_density_of_states_mass_mₑ": 3.6, "effective_density_of_conduction_states_at_300_K_per_cm3": 1.7e+20, "conduction_bottom_at": "Γ", "distance_to_the_next_conduction_band_eV": 0.22, "hole_mass_mₑ": 2.2, "hole_masses_by_direction_mₑ": {"in the ab plane": 5.0, "along c": 1.0}, "hole_density_of_states_mass_mₑ": 2.5, "effective_density_of_valence_states_at_300_K_per_cm3": 1e+20, "valence_top_at": "Γ", "distance_to_the_next_valence_band_eV": 0.1}, "ground_state": {"method": "r²SCAN", "program": "dft", "energy_above_hull_meV_per_atom": 0, "magnetic_order": "none"}, "notes_on_the_results": {"notes": ["With spin–orbit coupling the valence top is at a point near k = (0.17, 0.75, 0.42), so the holes' masses may differ from these."]}, "run_times": {"this_property": ["r²SCAN single point with band energies, 2 runs (22 atoms, 32 k-points): 8 s (bands at 1 k-point) and 15 s (bands at 28 k-points) on 4 vCPUs (AMD EPYC).", "r²SCAN single point with band energies, 4 runs (22 atoms, 32 k-points): from 17 s (bands at 265 k-points) to 31 s (bands at 320 k-points) on 16 vCPUs (AMD EPYC), summing to 83 s.", "BoltzTraP2, band interpolation and Boltzmann transport (22 atoms, 12 bands, 433 irreducible k-points): 6 s on 4 vCPUs (Intel Xeon).", "Together these used 24 vCPU-minutes."]}}